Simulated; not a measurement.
{"formula": "La4Hf3O12", "space_group": "P-1", "property": "effective masses", "method": {"name": "r²SCAN without spin–orbit coupling or phonons, as the bare bands' conductivity masses, averaged over each edge's carriers at 300 K", "program": "The DFT code and BoltzTraP2 26.3.1", "known_error": "We have no test on bands as narrow as its holes', whose masses depend strongly on the functional, and whose real carriers often hop as small polarons, while in our tests the electrons' masses of 12 semiconductors were 8% off HSE06's."}, "notes": ["A carrier's mass is the harmonic mean over directions.", "The distance to the next band is the least at one k-point, among the states within 0.1 eV of the edge.", "Values are capped at 50 mₑ. A heavier mass is only rough, and the interpolation's noise can make it far too light.", "Coordinates of k are in the reciprocal axes of the conventional cell.", "The remaining notes are on the crystal's structure and ground state.", "The gap in r²SCAN is typically 20 to 30% too narrow, by our tests."], "structure": {"cell": {"a": 6.576, "b": 6.736, "c": 13.08, "alpha": 98.79, "beta": 98.36, "gamma": 99.41}, "sites": [["La", "2i", 0.1232, 0.1275, 0.3977], ["La", "2i", 0.1896, 0.3893, 0.6824], ["La", "2i", 0.2161, 0.3931, 0.1798], ["La", "2i", 0.3493, 0.7058, 0.9565], ["Hf", "2i", 0.1059, 0.1371, 0.9021], ["Hf", "2i", 0.3533, 0.6646, 0.451], ["Hf", "2i", 0.4827, 0.9887, 0.7458], ["O", "2i", 0.0501, 0.8431, 0.9581], ["O", "2i", 0.0533, 0.399, 0.8465], ["O", "2i", 0.1026, 0.8133, 0.4628], ["O", "2i", 0.1142, 0.4459, 0.3472], ["O", "2i", 0.1755, 0.0528, 0.7288], ["O", "2i", 0.2041, 0.0186, 0.2017], ["O", "2i", 0.3092, 0.3778, 0.0161], ["O", "2i", 0.3366, 0.4185, 0.5303], ["O", "2i", 0.4109, 0.0664, 0.9002], ["O", "2i", 0.4228, 0.6905, 0.7806], ["O", "2i", 0.4408, 0.7239, 0.3068], ["O", "2i", 0.4962, 0.8611, 0.5935]], "relaxed_in": "r²SCAN", "starting_structure": "a guess, made by putting other elements into another crystal's structure, and relaxing or resizing it with learned potentials"}, "values": {"electron_mass_mₑ": 1.3, "electron_masses_by_direction_mₑ": {"at 24° from [01−1]": 0.87, "at 18° from [111]": 1.1, "at 3° from a": 2.8}, "electron_density_of_states_mass_mₑ": 1.2, "effective_density_of_conduction_states_at_300_K_per_cm3": 3.4e+19, "conduction_bottom_at": "Γ", "distance_to_the_next_conduction_band_eV": 0.22, "hole_mass_mₑ": 4.9, "hole_masses_by_direction_mₑ": {"at 9° from [1−10]": 1.8, "at 8° from [110]": 29, "at 3° from the normal to the ab plane": "over 50"}, "hole_density_of_states_mass_mₑ": 8.3, "effective_density_of_valence_states_at_300_K_per_cm3": 6e+20, "valence_top_at": "zone-boundary point k = (0, 0.5, −0.5)", "distance_to_the_next_valence_band_eV": 0.02}, "ground_state": {"method": "r²SCAN", "program": "dft", "energy_above_hull_meV_per_atom": 87, "magnetic_order": "none"}, "notes_on_the_results": {"notes": ["Holes, whose edge lies at the zone-boundary point k = (0, 0.5, −0.5): 1.77 mₑ at 9° from [1−10], 29.1 at 8° from [110] and 66 at 3° from the normal to the ab plane, with a harmonic mean of 4.88. Their density-of-states mass, with all bands and valleys, is 8.34 mₑ. At the edge's own wavevector, the next band lies 0.14 eV lower. Among the states within 0.1 eV of the edge, that vertical distance falls to about 0.02 eV."]}, "run_times": {"this_property": ["r²SCAN single point with band energies, 5 runs (38 atoms, 18 k-points): from 26 s (bands at 55 k-points) to 2.2 min (bands at 320 k-points) on 16 vCPUs (AMD EPYC), summing to 7.8 min.", "BoltzTraP2, band interpolation and Boltzmann transport (38 atoms, 12 bands, 570 irreducible k-points): 6 s on 4 vCPUs (AMD EPYC).", "Together these used 2.1 vCPU-hours."]}}